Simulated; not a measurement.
{"material": "P4₂/mnm GeO₂(100) on Cmce P(010)", "family": "junctions of semiconductors and insulators", "design": {"substrate": "P", "film": "GeO2", "fit": 1}, "method": "One abrupt interface between two stoichiometric slabs in vacuum, at 0 K, with the film strained to the substrate. Indices are on the axes of each space group's standard setting. Each crystal was relaxed beforehand in r²SCAN+rVV10 in VASP. The learned potential PET-MAD ranked its faces and endings, and with D3 chose the arrangement, and but for magnetic metals and some other magnets set the film's thinning and inner displacements and each slab's far face, which DFT holds as they are. r²SCAN+rVV10 in our DFT code (PAW, 480 eV, dipole correction) relaxed up to 6 Å on each side of the interface, and the same atoms of each slab alone, for up to three pairs of endings. The values are those of the pair with the highest work of separation less the cost of its two cuts, which is the potential's less what the bare slabs gain in DFT. Band edges are those of the unstrained bulk crystals in HSE06, plus any spin–orbit shift from r²SCAN in VASP, lined up by the atoms' potentials in each slab's middle, and followed to the interface along any field there.", "check_against_measurements": {"summary": "The valence offsets were compared with published measurements on 103 pairs, whatever face was measured, and the conduction offsets on 40, many of them derived from measured gaps. They were 0.91 and 0.93 eV off (root mean square). Half of the valence offsets were within 0.38 eV, but 19 missed by over 1 eV, and the worst by 3.9 eV. Sorted afterwards, those with a face that is said to be made neutral by a partly filled plane, or with a warning of a field, did no better than predicting no change, and those with a gap of over 6 eV were about 1.2 eV off. The work and the dipole are unchecked. About a fifth of the library was added after this comparison: most of its magnets, ordered alloys and semimetals, every crystal of over 24 atoms, and those with Pr, Nd or a noble gas.", "properties": {"valence offset": {"bar": "missed, with a mean error in a change of 0.92 eV, against a bar of 0.35 and 1.76 for predicting no change", "least_change_taken_as_resolved": "0.95 eV"}, "conduction offset": {"bar": "missed, with a mean error in a change of 0.70 eV, against a bar of 0.35 and 1.42 for predicting no change", "least_change_taken_as_resolved": "0.95 eV"}}}, "known_limit": "Our DFT code often warns that a k-mesh, which is shifted off Γ, lacks the crystal's symmetry. For 107 bulk crystals with that warning, the HSE06 gaps were within 0.1 eV of VASP's. Its effect on the slabs is untested.", "warnings": ["Nothing tests how far the two crystals would react in time, or whether this interface could be grown. Other faces, endings or oxygen contents can give very different values."], "caution": "Some of these results are doubtful; see the notes after them.", "substrate": {"formula": "P", "space_group": "Cmce", "lattice_lengths_A": [3.287, 10.659, 4.484], "face": "(010)", "cells_in_the_ending": 1, "outer_planes_before_relaxing": "P₂, P₂ at 2.1 Å", "hse06_gap_eV": 0.39, "r2scan_rvv10_gap_without_spin_orbit_coupling_eV": 0.01, "spin_orbit_coupling_included": false, "bare_ionisation_energy_eV": 4.66, "bare_electron_affinity_eV": 4.27}, "film": {"formula": "GeO2", "space_group": "P4_2/mnm", "lattice_lengths_A": [4.4, 4.4, 2.875], "face": "(100)", "cells_in_the_ending": 1, "outer_planes_before_relaxing": "O, Ge at 0.9 Å, O at 1.7 Å, O at 2.2 Å", "on_the_relaxed_bare_face": "each element's outermost atom lies at a depth of 0.0 Å for O and 1.0 Å for Ge", "note": "The lattice lengths are the unstrained crystal's, and the bare levels the strained film's.", "hse06_gap_eV": 3.75, "r2scan_rvv10_gap_without_spin_orbit_coupling_eV": 2.51, "spin_orbit_coupling_included": true, "bare_ionisation_energy_eV": 9.74, "bare_electron_affinity_eV": 5.99}, "fit": "6 cells of GeO₂(100) on 5 of P(010), with [010] along [001], in 73.7 Å² and 244 atoms; the film is strained by +1.9% and −4.7% in the plane and +1.7% along its normal", "values": {"valence_offset_eV": -4.45, "conduction_offset_eV": -1.09, "work_of_separation_J_per_m2": 0.28, "shortest_distance_across_A": 3.11, "interface_dipole_eV": 0.63, "alignment": "a broken gap (type III), with the lower conduction edge in GeO₂ and the higher valence edge in P"}, "standard_errors": {"valence_offset_eV": 0.2, "conduction_offset_eV": 0.2, "interface_dipole_eV": 0.2}, "definitions": {"valence_offset_eV": "The film's valence edge less the substrate's.", "conduction_offset_eV": "The film's conduction edge less the substrate's.", "work_of_separation_J_per_m2": "The energy to part the interface into two relaxed slabs, with the film still strained.", "shortest_distance_across_A": "The shortest distance between an atom of the substrate and one of the film.", "interface_dipole_eV": "How far joining raises the film's levels against the substrate's, from where a common vacuum level puts them.", "standard_errors": "Rough allowances for tied endings, a field in a slab, charge in r²SCAN's bands or a semimetal's gap on the k-mesh. They aren't statistical, and leave out the method's own error."}, "search": ["the learned potential PET-MAD, with D3's dispersion, relaxed 32 placings, and has a work of separation of 0.38 J/m² for this one", "P ends, before relaxing and in one cell of its face, in P₂, P₂ at 2.1 Å", "GeO₂ ends, before relaxing and in one cell of its face, in O, Ge at 0.9 Å, O at 1.7 Å, O at 2.2 Å"], "other_endings": [], "bonding": "shortest distance across 3.11 Å (O–P, the film's atom first); contacts within 1.17 times their covalent radii and 0.7 Å of both atoms' shortest: none", "structure": {"cell_A": [[0.0, 4.484, 0.0], [-16.436, 0.0, 0.0], [0.0, 0.0, 57.6]], "symbols": "P P P P P P P P P P P P P P P P P P P P P P P P P P P P P P P P P P P P P P P P P P P P P P P P P P P P P P P P P P P P P P P P P P P P P P P P P P P P P P P P P P P P P P P P P P P P P P P P P P P P O Ge O O Ge O O Ge O O Ge O O Ge O O Ge O O Ge O O Ge O O Ge O O Ge O O Ge O O Ge O O Ge O O Ge O O Ge O O Ge O O Ge O O Ge O O Ge O O Ge O O Ge O O Ge O O Ge O O Ge O O Ge O O Ge O O Ge O O Ge O O Ge O O Ge O O Ge O O Ge O O Ge O O Ge O O Ge O O Ge O O Ge O O Ge O O Ge O O Ge O O Ge O O Ge O O Ge O O Ge O O Ge O O Ge O O Ge O O Ge O", "substrate_atoms": 100, "positions_from_the_learned_potential_A": [[-11.51, 1.89, 6.81], [-13.16, 0.44, 6.81], [-11.51, 2.67, 8.9], [-13.16, 4.14, 8.9], [-13.15, 1.85, 12.12], [-11.5, 0.39, 12.12], [-13.15, 2.63, 14.23], [-11.5, 4.1, 14.23], [-11.5, 1.85, 17.45], [-13.15, 0.39, 17.45], [-11.5, 2.63, 19.56], [-13.15, 4.1, 19.56], [-13.15, 1.85, 22.78], [-11.5, 0.39, 22.78], [-13.15, 2.63, 24.89], [-11.5, 4.1, 24.89], [-11.5, 1.82, 28.09], [-13.14, 0.35, 28.09], [-11.5, 2.59, 30.19], [-13.14, 4.06, 30.19], [-8.23, 1.89, 6.81], [-9.87, 0.44, 6.81], [-8.23, 2.67, 8.9], [-9.87, 4.14, 8.9], [-9.86, 1.85, 12.12], [-8.22, 0.39, 12.12], [-9.86, 2.63, 14.23], [-8.22, 4.1, 14.23], [-8.22, 1.85, 17.45], [-9.86, 0.39, 17.45], [-8.22, 2.63, 19.56], [-9.86, 4.1, 19.56], [-9.86, 1.85, 22.78], [-8.22, 0.39, 22.78], [-9.86, 2.63, 24.89], [-8.22, 4.1, 24.89], [-8.21, 1.83, 28.1], [-9.86, 0.36, 28.09], [-8.21, 2.6, 30.19], [-9.86, 4.07, 30.18], [-4.94, 1.89, 6.81], [-6.58, 0.44, 6.81], [-4.94, 2.67, 8.9], [-6.58, 4.14, 8.9], [-6.57, 1.85, 12.12], [-4.93, 0.39, 12.12], [-6.57, 2.63, 14.23], [-4.93, 4.1, 14.23], [-4.93, 1.85, 17.45], [-6.57, 0.39, 17.45], [-4.93, 2.63, 19.56], [-6.57, 4.1, 19.56], [-6.57, 1.85, 22.78], [-4.93, 0.39, 22.78], [-6.57, 2.63, 24.89], [-4.93, 4.1, 24.89], [-4.93, 1.83, 28.11], [-6.57, 0.36, 28.08], [-4.93, 2.61, 30.2], [-6.57, 4.08, 30.17], [-1.65, 1.89, 6.81], [-3.3, 0.44, 6.81], [-1.65, 2.67, 8.9], [-3.3, 4.14, 8.9], [-3.29, 1.85, 12.12], [-1.64, 0.39, 12.12], [-3.29, 2.63, 14.23], [-1.64, 4.1, 14.23], [-1.64, 1.85, 17.45], [-3.29, 0.39, 17.45], [-1.64, 2.63, 19.56], [-3.29, 4.1, 19.56], [-3.29, 1.85, 22.78], [-1.64, 0.39, 22.78], [-3.29, 2.63, 24.89], [-1.64, 4.1, 24.89], [-1.64, 1.83, 28.1], [-3.28, 0.37, 28.08], [-1.64, 2.61, 30.2], [-3.28, 4.08, 30.17], [-14.8, 1.89, 6.81], [-0.01, 0.44, 6.81], [-14.8, 2.67, 8.9], [-0.01, 4.14, 8.9], [0.0, 1.85, 12.12], [-14.79, 0.39, 12.12], [0.0, 2.63, 14.23], [-14.79, 4.1, 14.23], [-14.79, 1.85, 17.45], [0.0, 0.39, 17.45], [-14.79, 2.63, 19.56], [0.0, 4.1, 19.56], [0.0, 1.85, 22.78], [-14.79, 0.39, 22.78], [0.0, 2.63, 24.89], [-14.79, 4.1, 24.89], [-14.78, 1.82, 28.1], [-16.43, 0.36, 28.08], [-14.79, 2.59, 30.19], [-16.42, 4.07, 30.18], [-10.21, 1.31, 50.79], [-11.58, 1.85, 49.79], [-10.21, 2.93, 49.03], [-11.58, 0.61, 48.41], [-10.21, 4.15, 47.59], [-11.58, 3.29, 46.73], [-10.21, 1.04, 46.21], [-11.58, 1.91, 45.34], [-10.21, 2.77, 44.47], [-11.58, 0.53, 43.98], [-10.21, 4.15, 43.11], [-11.58, 3.28, 42.24], [-10.21, 1.04, 41.74], [-11.58, 1.91, 40.87], [-10.21, 2.77, 40.0], [-11.58, 0.53, 39.5], [-10.21, 4.15, 38.63], [-11.58, 3.3, 37.74], [-10.21, 1.05, 37.23], [-11.58, 1.93, 36.39], [-10.21, 2.86, 35.54], [-11.58, 0.7, 34.93], [-10.21, 4.11, 34.19], [-11.58, 3.59, 33.15], [-12.95, 1.31, 50.79], [-14.32, 1.85, 49.79], [-12.95, 2.93, 49.03], [-14.32, 0.61, 48.41], [-12.95, 4.15, 47.59], [-14.32, 3.29, 46.73], [-12.95, 1.04, 46.21], [-14.32, 1.91, 45.34], [-12.95, 2.77, 44.47], [-14.32, 0.53, 43.98], [-12.95, 4.15, 43.11], [-14.32, 3.28, 42.24], [-12.95, 1.04, 41.74], [-14.32, 1.91, 40.87], [-12.95, 2.77, 40.0], [-14.32, 0.53, 39.5], [-12.95, 4.15, 38.63], [-14.32, 3.29, 37.74], [-12.95, 1.05, 37.23], [-14.32, 1.93, 36.39], [-12.95, 2.86, 35.54], [-14.32, 0.7, 34.93], [-12.95, 4.11, 34.19], [-14.32, 3.58, 33.16], [-15.69, 1.31, 50.79], [-0.63, 1.85, 49.79], [-15.69, 2.93, 49.03], [-0.63, 0.61, 48.41], [-15.69, 4.15, 47.59], [-0.63, 3.29, 46.73], [-15.69, 1.04, 46.21], [-0.63, 1.91, 45.34], [-15.69, 2.77, 44.47], [-0.63, 0.53, 43.98], [-15.69, 4.15, 43.11], [-0.63, 3.28, 42.24], [-15.69, 1.04, 41.74], [-0.63, 1.91, 40.87], [-15.69, 2.77, 40.0], [-0.63, 0.53, 39.5], [-15.69, 4.15, 38.63], [-0.62, 3.29, 37.74], [-15.69, 1.04, 37.23], [-0.62, 1.92, 36.4], [-15.69, 2.86, 35.54], [-0.62, 0.7, 34.93], [-15.69, 4.1, 34.19], [-0.63, 3.57, 33.17], [-2.0, 1.31, 50.79], [-3.36, 1.85, 49.79], [-2.0, 2.93, 49.03], [-3.37, 0.61, 48.41], [-2.0, 4.15, 47.59], [-3.37, 3.29, 46.73], [-2.0, 1.04, 46.21], [-3.37, 1.91, 45.34], [-2.0, 2.77, 44.47], [-3.36, 0.53, 43.98], [-1.99, 4.15, 43.11], [-3.36, 3.28, 42.24], [-2.0, 1.04, 41.74], [-3.37, 1.91, 40.87], [-2.0, 2.77, 40.0], [-3.36, 0.53, 39.5], [-1.99, 4.15, 38.63], [-3.36, 3.29, 37.75], [-1.99, 1.04, 37.23], [-3.36, 1.92, 36.4], [-1.99, 2.85, 35.55], [-3.36, 0.7, 34.93], [-1.99, 4.09, 34.2], [-3.36, 3.54, 33.18], [-4.73, 1.31, 50.79], [-6.1, 1.85, 49.79], [-4.73, 2.93, 49.03], [-6.1, 0.61, 48.41], [-4.74, 4.15, 47.59], [-6.1, 3.29, 46.73], [-4.74, 1.04, 46.21], [-6.1, 1.91, 45.34], [-4.74, 2.77, 44.47], [-6.1, 0.53, 43.98], [-4.73, 4.15, 43.11], [-6.1, 3.28, 42.24], [-4.74, 1.04, 41.74], [-6.1, 1.91, 40.87], [-4.74, 2.77, 40.0], [-6.1, 0.53, 39.5], [-4.73, 4.15, 38.63], [-6.1, 3.29, 37.75], [-4.73, 1.04, 37.23], [-6.1, 1.92, 36.4], [-4.73, 2.85, 35.55], [-6.1, 0.7, 34.93], [-4.73, 4.09, 34.2], [-6.1, 3.56, 33.17], [-7.47, 1.31, 50.79], [-8.84, 1.85, 49.79], [-7.47, 2.93, 49.03], [-8.84, 0.61, 48.41], [-7.47, 4.15, 47.59], [-8.84, 3.29, 46.73], [-7.47, 1.04, 46.21], [-8.84, 1.91, 45.34], [-7.47, 2.77, 44.47], [-8.84, 0.53, 43.98], [-7.47, 4.15, 43.11], [-8.84, 3.28, 42.24], [-7.47, 1.04, 41.74], [-8.84, 1.91, 40.87], [-7.47, 2.77, 40.0], [-8.84, 0.53, 39.5], [-7.47, 4.15, 38.63], [-8.84, 3.29, 37.74], [-7.47, 1.04, 37.23], [-8.84, 1.92, 36.4], [-7.47, 2.85, 35.55], [-8.84, 0.7, 34.93], [-7.47, 4.1, 34.19], [-8.84, 3.58, 33.16]], "relaxed_positions_A": [[-11.51, 1.89, 6.81], [-13.16, 0.44, 6.81], [-11.51, 2.67, 8.9], [-13.16, 4.14, 8.9], [-13.15, 1.85, 12.12], [-11.5, 0.39, 12.12], [-13.15, 2.63, 14.23], [-11.5, 4.1, 14.23], [-11.5, 1.85, 17.45], [-13.15, 0.39, 17.45], [-11.5, 2.63, 19.56], [-13.15, 4.1, 19.56], [-13.15, 1.85, 22.78], [-11.5, 0.39, 22.78], [-13.15, 2.63, 24.89], [-11.5, 4.1, 24.89], [-11.51, 1.84, 28.09], [-13.15, 0.36, 28.11], [-11.51, 2.59, 30.21], [-13.15, 4.07, 30.22], [-8.23, 1.89, 6.81], [-9.87, 0.44, 6.81], [-8.23, 2.67, 8.9], [-9.87, 4.14, 8.9], [-9.86, 1.85, 12.12], [-8.22, 0.39, 12.12], [-9.86, 2.63, 14.23], [-8.22, 4.1, 14.23], [-8.22, 1.85, 17.45], [-9.86, 0.39, 17.45], [-8.22, 2.63, 19.56], [-9.86, 4.1, 19.56], [-9.86, 1.85, 22.78], [-8.22, 0.39, 22.78], [-9.86, 2.63, 24.89], [-8.22, 4.1, 24.89], [-8.22, 1.84, 28.1], [-9.87, 0.36, 28.1], [-8.22, 2.6, 30.22], [-9.87, 4.07, 30.21], [-4.94, 1.89, 6.81], [-6.58, 0.44, 6.81], [-4.94, 2.67, 8.9], [-6.58, 4.14, 8.9], [-6.57, 1.85, 12.12], [-4.93, 0.39, 12.12], [-6.57, 2.63, 14.23], [-4.93, 4.1, 14.23], [-4.93, 1.85, 17.45], [-6.57, 0.39, 17.45], [-4.93, 2.63, 19.56], [-6.57, 4.1, 19.56], [-6.57, 1.85, 22.78], [-4.93, 0.39, 22.78], [-6.57, 2.63, 24.89], [-4.93, 4.1, 24.89], [-4.93, 1.85, 28.11], [-6.57, 0.37, 28.09], [-4.93, 2.61, 30.23], [-6.58, 4.08, 30.2], [-1.65, 1.89, 6.81], [-3.3, 0.44, 6.81], [-1.65, 2.67, 8.9], [-3.3, 4.14, 8.9], [-3.29, 1.85, 12.12], [-1.64, 0.39, 12.12], [-3.29, 2.63, 14.23], [-1.64, 4.1, 14.23], [-1.64, 1.85, 17.45], [-3.29, 0.39, 17.45], [-1.64, 2.63, 19.56], [-3.29, 4.1, 19.56], [-3.29, 1.85, 22.78], [-1.64, 0.39, 22.78], [-3.29, 2.63, 24.89], [-1.64, 4.1, 24.89], [-1.65, 1.85, 28.1], [-3.29, 0.37, 28.08], [-1.65, 2.61, 30.22], [-3.29, 4.09, 30.19], [-14.8, 1.89, 6.81], [-0.01, 0.44, 6.81], [-14.8, 2.67, 8.9], [-0.01, 4.14, 8.9], [0.0, 1.85, 12.12], [-14.79, 0.39, 12.12], [0.0, 2.63, 14.23], [-14.79, 4.1, 14.23], [-14.79, 1.85, 17.45], [0.0, 0.39, 17.45], [-14.79, 2.63, 19.56], [0.0, 4.1, 19.56], [0.0, 1.85, 22.78], [-14.79, 0.39, 22.78], [0.0, 2.63, 24.89], [-14.79, 4.1, 24.89], [-14.79, 1.84, 28.11], [-16.44, 0.37, 28.1], [-14.79, 2.6, 30.22], [-16.43, 4.08, 30.2], [-10.21, 1.33, 50.83], [-11.58, 1.87, 49.83], [-10.21, 2.95, 49.07], [-11.58, 0.64, 48.44], [-10.21, 4.17, 47.62], [-11.58, 3.31, 46.76], [-10.21, 1.06, 46.24], [-11.58, 1.93, 45.38], [-10.21, 2.8, 44.51], [-11.58, 0.55, 44.01], [-10.21, 4.17, 43.14], [-11.58, 3.3, 42.27], [-10.21, 1.06, 41.78], [-11.58, 1.93, 40.9], [-10.21, 2.8, 40.03], [-11.58, 0.55, 39.54], [-10.21, 4.17, 38.67], [-11.58, 3.3, 37.8], [-10.22, 1.06, 37.29], [-11.58, 1.93, 36.43], [-10.21, 2.88, 35.61], [-11.58, 0.72, 34.98], [-10.21, 4.12, 34.23], [-11.58, 3.56, 33.23], [-12.95, 1.33, 50.83], [-14.32, 1.87, 49.83], [-12.95, 2.95, 49.07], [-14.32, 0.64, 48.44], [-12.95, 4.17, 47.62], [-14.32, 3.31, 46.76], [-12.95, 1.06, 46.24], [-14.32, 1.93, 45.38], [-12.95, 2.8, 44.51], [-14.32, 0.55, 44.01], [-12.95, 4.17, 43.14], [-14.32, 3.3, 42.27], [-12.95, 1.06, 41.78], [-14.32, 1.93, 40.9], [-12.95, 2.8, 40.03], [-14.32, 0.55, 39.54], [-12.95, 4.17, 38.67], [-14.32, 3.3, 37.81], [-12.95, 1.06, 37.29], [-14.32, 1.93, 36.43], [-12.95, 2.88, 35.61], [-14.32, 0.72, 34.98], [-12.95, 4.12, 34.22], [-14.32, 3.56, 33.24], [-15.69, 1.33, 50.83], [-0.62, 1.87, 49.83], [-15.69, 2.95, 49.07], [-0.62, 0.64, 48.44], [-15.69, 4.17, 47.62], [-0.62, 3.31, 46.76], [-15.69, 1.06, 46.24], [-0.62, 1.93, 45.38], [-15.69, 2.8, 44.51], [-0.62, 0.55, 44.01], [-15.69, 4.17, 43.14], [-0.62, 3.3, 42.27], [-15.69, 1.06, 41.78], [-0.62, 1.93, 40.9], [-15.69, 2.8, 40.03], [-0.62, 0.55, 39.54], [-15.69, 4.17, 38.67], [-0.62, 3.3, 37.81], [-15.69, 1.06, 37.29], [-0.62, 1.93, 36.43], [-15.69, 2.88, 35.61], [-0.63, 0.72, 34.98], [-15.69, 4.11, 34.23], [-0.63, 3.54, 33.25], [-1.99, 1.33, 50.83], [-3.36, 1.87, 49.83], [-1.99, 2.95, 49.07], [-3.36, 0.64, 48.44], [-1.99, 4.17, 47.62], [-3.36, 3.31, 46.76], [-1.99, 1.06, 46.24], [-3.36, 1.93, 45.38], [-1.99, 2.8, 44.51], [-3.36, 0.55, 44.01], [-1.99, 4.17, 43.14], [-3.36, 3.3, 42.27], [-1.99, 1.06, 41.78], [-3.36, 1.93, 40.9], [-1.99, 2.8, 40.03], [-3.36, 0.55, 39.54], [-1.99, 4.17, 38.67], [-3.36, 3.3, 37.81], [-1.99, 1.05, 37.28], [-3.36, 1.93, 36.43], [-1.99, 2.87, 35.62], [-3.36, 0.71, 34.98], [-1.99, 4.1, 34.23], [-3.36, 3.53, 33.25], [-4.73, 1.33, 50.83], [-6.1, 1.87, 49.83], [-4.73, 2.95, 49.07], [-6.1, 0.64, 48.44], [-4.73, 4.17, 47.62], [-6.1, 3.31, 46.76], [-4.73, 1.06, 46.24], [-6.1, 1.93, 45.38], [-4.73, 2.8, 44.51], [-6.1, 0.55, 44.01], [-4.73, 4.17, 43.14], [-6.1, 3.3, 42.27], [-4.73, 1.06, 41.78], [-6.1, 1.93, 40.9], [-4.73, 2.8, 40.03], [-6.1, 0.55, 39.54], [-4.73, 4.17, 38.67], [-6.1, 3.3, 37.81], [-4.73, 1.05, 37.28], [-6.1, 1.93, 36.43], [-4.73, 2.87, 35.62], [-6.1, 0.72, 34.98], [-4.73, 4.1, 34.23], [-6.1, 3.54, 33.25], [-7.47, 1.33, 50.83], [-8.84, 1.87, 49.83], [-7.47, 2.95, 49.07], [-8.84, 0.64, 48.44], [-7.47, 4.17, 47.62], [-8.84, 3.31, 46.76], [-7.47, 1.06, 46.24], [-8.84, 1.93, 45.38], [-7.47, 2.8, 44.51], [-8.84, 0.55, 44.01], [-7.47, 4.17, 43.14], [-8.84, 3.3, 42.27], [-7.47, 1.06, 41.78], [-8.84, 1.93, 40.9], [-7.47, 2.8, 40.03], [-8.84, 0.55, 39.54], [-7.47, 4.17, 38.67], [-8.84, 3.3, 37.81], [-7.47, 1.06, 37.29], [-8.84, 1.93, 36.43], [-7.47, 2.88, 35.62], [-8.84, 0.72, 34.98], [-7.47, 4.11, 34.23], [-8.84, 3.55, 33.24]], "largest_force_eV_per_A": 0.106}, "notes_on_the_results": {"warnings": ["r²SCAN all but closes P's gap, so its edges are less sure.", "In r²SCAN's narrower gaps the two crystals' bands overlap, so charge that passes between them may make the offsets too small."]}, "run_times": ["structure search with the learned potential PET-MAD and D3 (244 atoms): 1,093 s on 16 vCPUs (AMD EPYC).", "r²SCAN+rVV10 potentials and edges of a bulk crystal in our DFT code, 2 runs (4 to 6 atoms): 4 to 6 s each on 16 vCPUs (AMD EPYC).", "HSE06 band edges of a bulk crystal in our DFT code, 2 runs (4 to 6 atoms): 5 to 7 s each on 16 vCPUs (AMD EPYC).", "r²SCAN+rVV10 relaxation of a slab in our DFT code, 3 runs (100 to 244 atoms): 93 to 2,036 s each on 16 vCPUs (Intel Xeon).", "r²SCAN+rVV10 single point of a slab in our DFT code (244 atoms): 195 s on 60 vCPUs (Intel Xeon).", "r²SCAN+rVV10 single point of a slab in our DFT code, 2 runs (100 to 144 atoms): 110 to 146 s each on 16 vCPUs (Intel Xeon)."]}